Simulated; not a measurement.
{"formula": "RbSr2AtO6", "space_group": "R-3", "property": "Bader charges", "method": {"name": "r²SCAN, with Bader's analysis of the density", "program": "our DFT code", "known_error": "In our tests on over 100 crystals, our DFT code's and VASP's mean charges of an element differed by 0.01 e in the median, and by about 0.3 e at most, in perchlorates, where our DFT code's match a calculation with all the electrons."}, "notes": ["A Bader charge is not an oxidation state: in a salt it's usually smaller, and in an alloy it also counts how the atoms share the space.", "Our own script averages the atoms' charges, and gives any maximum of the density on a bond between two like atoms of a non-metal or metalloid to those atoms.", "The values leave out spin–orbit coupling.", "The remaining notes are on the crystal's structure and ground state.", "Nearly all the compounds of At from which the hull is built are copies of like elements' compounds, so a missing competing phase is likelier than usual.", "Spin–orbit coupling, left out unless a result names it, is strong in At. In our r²SCAN tests it raised four astatides' formation energies by 0.2 eV per At atom, lowered KAtF₄'s by as much, and narrowed the astatides' gaps by up to 0.9 eV.", "The gap in r²SCAN is typically 20 to 30% too narrow, by our tests."], "values": {"mean_charges_e": {"Rb": 0.85, "Sr": 1.65, "At": 3.31, "O": -1.24}, "mean_basin_volumes_Å3": {"Rb": 24.9, "Sr": 18.9, "At": 11.2, "O": 17.2}}, "structure": {"cell": {"a": 6.41, "c": 14.934}, "sites": [["Rb", "3a", 0, 0, 0], ["Sr", "6c", 0, 0, 0.2751], ["At", "3b", 0, 0, 0.5], ["O", "18f", 0.0041, 0.2519, 0.4201]], "relaxed_in": "r²SCAN", "starting_structure": "a guess, made by putting other elements into another crystal's structure, with its cell estimated from like compounds, by learned potentials and a fit to DFT's volumes"}, "ground_state": {"method": "r²SCAN", "program": "our DFT code", "energy_above_hull_meV_per_atom": 21, "magnetic_order": "none"}, "run_times": {"this_property": ["Our DFT code, r²SCAN single point with Bader charges (10 atoms, 6×6×6 k-mesh): 30 s on 4 vCPUs (Intel Xeon)."]}}